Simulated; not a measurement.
{"material": "P6₃/mmc Ti(10-10) on I4₁/a NbO₂(100)", "family": "metals on semiconductors and insulators", "design": {"substrate": "NbO2", "film": "Ti", "fit": 1}, "method": "One abrupt interface between two stoichiometric slabs in vacuum, at 0 K, with the film strained to the substrate. Indices are on the axes of each space group's standard setting. Each crystal was relaxed beforehand in r²SCAN+rVV10 in VASP. The learned potential PET-MAD ranked its faces and endings, and with D3 chose the arrangement, and but for magnetic metals and some other magnets set the film's thinning and inner displacements and each slab's far face, which DFT holds as they are. r²SCAN+rVV10 in our DFT code (PAW, 480 eV, dipole correction) relaxed up to 6 Å on each side of the interface, and the same atoms of each slab alone, for up to three pairs of endings. The values are those of the pair with the highest work of separation less the cost of its two cuts, which is the potential's less what the bare slabs gain in DFT. Band edges are those of the unstrained bulk crystals in HSE06, plus any spin–orbit shift from r²SCAN in VASP, lined up by the atoms' potentials in each slab's middle, and followed to the interface along any field there.", "check_against_measurements": {"summary": "The barriers were compared with published measurements on 249 pairs, whatever face was measured and with a pair's two barriers related by its measured gap, and were 0.45 eV off for electrons and 0.53 for holes (root mean square), with the largest misses on wide gaps. Their differences between two substrates under one metal beat predicting none, though for electrons only narrowly without the gaps of over 5 eV, but those between two metals on one substrate didn't: they were 0.44 eV off against 0.38, though 70% of those measured at 0.2 eV or more had the right sign. The works were compared with those of 62 pairs, mostly from liquid drops on ceramics or glass and then raised by 28% (the median by which the solid metals' calculated surface energies exceed their liquids' measured surface tensions), and were 0.76 J/m² too high on average, most of all on nitrides, SiC and diamond, and their differences were worse than predicting none (1.04 against 0.54 J/m²). The dipole is unchecked. Where two metals' barriers were calculated to differ by 0.65 eV or more, the measured difference was typically a third of that, so a ranking of metals is the calculation's, and may not hold in real contacts. The 25 electron barriers that were calculated at 0.6 eV or less, with 1.5 eV or more for holes, were 0.5 eV too low on average. About a fifth of the library was added after this comparison: most of its magnets, ordered alloys and semimetals, every crystal of over 24 atoms, and those with Pr, Nd or a noble gas. Eleven electron barriers with those metals, seven of them Cr's, were then 0.77 eV off, or 0.43 without Cr on BN, which was 2.2 eV too low. Three more were stopped unfinished.", "properties": {"electron barrier": {"bar": "missed, with an error in a change of substrate of 0.63 eV, against a bar of 0.40 and 1.31 for predicting no change", "least_change_taken_as_resolved": "0.65 eV"}, "hole barrier": {"bar": "missed, with an error in a change of substrate of 0.80 eV, against a bar of 0.40 and 1.71 for predicting no change", "least_change_taken_as_resolved": "0.8 eV"}}, "failed": {"a barrier's change between two metals on one substrate": "an error of 0.44 eV, against a bar of 0.40 and 0.38 for predicting no change", "work of separation": "an error in a change of 1.04 J/m², against a bar of 0.45 and 0.54 for predicting no change"}}, "known_limit": "Against measurements of liquid metals on crystals with a gap, this method's works of separation did worse than predicting no change. They are those of ideal, clean faces, and can be many times the measured ones, above all on diamond, SiC and nitrides. Our DFT code often warns that a k-mesh, which is shifted off Γ, lacks the crystal's symmetry. For 107 bulk crystals with that warning, the HSE06 gaps were within 0.1 eV of VASP's. Its effect on the slabs is untested.", "warnings": ["Only those faces of NbO₂ that have small cells were tried, so it may have one of lower energy.", "Nothing tests how far the two crystals would react in time, or whether this interface could be grown. Other faces, endings or oxygen contents can give very different values."], "caution": "Some of these results are doubtful; see the notes after them.", "substrate": {"formula": "NbO2", "space_group": "I4_1/a", "lattice_lengths_A": [13.685, 13.685, 5.986], "face": "(100)", "cells_in_the_ending": 1, "outer_planes_before_relaxing": "O₄, Nb₈O₈ at 1.5 Å, O₄ at 3.0 Å", "on_the_relaxed_bare_face": "each element's outermost atom lies at a depth of 0.0 Å for O and 1.1 Å for Nb", "hse06_gap_eV": 1.52, "r2scan_rvv10_gap_without_spin_orbit_coupling_eV": 0.72, "spin_orbit_coupling_included": true, "bare_ionisation_energy_eV": 4.9, "bare_electron_affinity_eV": 3.38}, "film": {"formula": "Ti", "space_group": "P6_3/mmc", "lattice_lengths_A": [2.93, 2.93, 4.638], "face": "(10-10)", "cells_in_the_ending": 1, "outer_planes_before_relaxing": "Ti, Ti at 0.8 Å, Ti at 2.5 Å", "note": "The lattice lengths are the unstrained crystal's, and the bare levels the strained film's.", "bare_work_function_eV": 4.0}, "fit": "6 cells of Ti(10-10) on 1 of NbO₂(100), with [1-210] along [001], in 81.9 Å² and 252 atoms; the film is strained by +2.1% and −1.6% in the plane and −0.6% along its normal", "values": {"electron_barrier_eV": 0.56, "hole_barrier_eV": 0.96, "work_of_separation_J_per_m2": 4.0, "shortest_distance_across_A": 1.96, "interface_dipole_eV": 0.06}, "standard_errors": {"work_of_separation_J_per_m2": 0.01, "electron_barrier_eV": 0.01, "hole_barrier_eV": 0.01, "interface_dipole_eV": 0.01}, "definitions": {"electron_barrier_eV": "The substrate's conduction edge less the Fermi level.", "hole_barrier_eV": "The Fermi level less the substrate's valence edge.", "work_of_separation_J_per_m2": "The energy to part the interface into two relaxed slabs, with the film still strained.", "shortest_distance_across_A": "The shortest distance between an atom of the substrate and one of the film.", "interface_dipole_eV": "How far joining raises the film's levels against the substrate's, from where a common vacuum level puts them.", "standard_errors": "Rough allowances for tied endings, a field in a slab, charge in r²SCAN's bands or a semimetal's gap on the k-mesh. They aren't statistical, and leave out the method's own error."}, "search": ["the learned potential PET-MAD, with D3's dispersion, relaxed 32 placings of 2 pairs of endings, and has a work of separation of 4.12 J/m² for this one", "NbO₂ ends, before relaxing and in one cell of its face, in O₄, Nb₈O₈ at 1.5 Å, O₄ at 3.0 Å", "Ti ends, before relaxing and in one cell of its face, in Ti, Ti at 0.8 Å, Ti at 2.5 Å"], "other_endings": ["in the same DFT with NbO₂ ending in another arrangement of the same planes, which ranks 0.00 J/m² behind: electron barrier 0.54 eV, hole barrier 0.97 eV, dipole +0.08 eV and work of separation 4.02 J/m², with a bare ionisation energy of 4.90 eV for NbO₂ and Ti–O nearest across (its joined cell's furthest atom, of O, moved 1.25 Å; less sure, for a field in a slab, states deep in a bare slab's gap, a rearranged joined cell and an unsettled relaxation)", "another pair of endings ties with the first, in this ranking or in the potential's alone, so its values could have come first"], "bonding": "shortest distance across 1.96 Å (Ti–O, the film's atom first); contacts within 1.17 times their covalent radii and 0.7 Å of both atoms' shortest: Ti–O 25.6 per nm² at 1.96–2.17 Å, Ti–Nb 2.4 per nm² at 2.98–3.18 Å", "structure": {"cell_A": [[5.986, 0.0, 0.0], [0.0, 13.685, 0.0], [0.0, 0.0, 51.2]], "symbols": "O O O O Nb Nb O O Nb Nb O O Nb Nb O O O O Nb Nb O O O O O O O O Nb Nb O O O O Nb Nb O O Nb Nb O O Nb Nb O O O O O O O O Nb Nb O O Nb Nb O O Nb Nb O O O O Nb Nb O O O O O O O O Nb Nb O O O O Nb Nb O O Nb Nb O O Nb Nb O O O O O O O O Nb Nb Nb Nb O O O O Nb Nb O O O O Nb Nb O O O O O O O O Nb Nb O O O O Nb Nb O O Nb Nb O O Nb Nb O O O O O O O O Nb Nb O O Nb Nb O O Nb Nb O O O O Nb Nb O O O O O O O O Nb Nb O O O O Nb Nb O O Nb Nb O O Nb Nb O O O O Ti Ti Ti Ti Ti Ti Ti Ti Ti Ti Ti Ti Ti Ti Ti Ti Ti Ti Ti Ti Ti Ti Ti Ti Ti Ti Ti Ti Ti Ti Ti Ti Ti Ti Ti Ti Ti Ti Ti Ti Ti Ti Ti Ti Ti Ti Ti Ti Ti Ti Ti Ti Ti Ti Ti Ti Ti Ti Ti Ti", "substrate_atoms": 192, "positions_from_the_learned_potential_A": [[5.25, 8.52, 6.55], [5.23, 1.68, 6.55], [2.24, 8.53, 6.58], [2.25, 1.69, 6.58], [5.43, 11.94, 8.06], [5.05, 5.1, 8.07], [3.69, 13.24, 7.72], [0.79, 6.4, 7.72], [0.74, 8.35, 7.76], [3.75, 1.51, 7.76], [0.77, 3.79, 7.76], [3.71, 10.64, 7.76], [3.75, 8.68, 7.71], [0.73, 1.84, 7.71], [3.69, 3.66, 7.67], [0.8, 10.5, 7.66], [0.8, 13.36, 7.62], [3.69, 6.52, 7.62], [2.39, 5.1, 8.24], [2.1, 11.94, 8.24], [2.24, 8.53, 9.18], [2.24, 1.68, 9.18], [5.23, 8.52, 9.16], [5.24, 1.67, 9.16], [4.97, 12.09, 9.85], [5.51, 5.25, 9.86], [2.31, 12.0, 10.06], [2.18, 5.16, 10.05], [2.05, 1.79, 11.22], [2.44, 8.63, 11.21], [3.7, 7.06, 11.24], [0.79, 0.22, 11.24], [0.73, 3.3, 11.27], [3.75, 10.14, 11.27], [0.54, 11.92, 11.27], [3.94, 5.08, 11.27], [3.75, 3.12, 11.2], [0.73, 9.96, 11.2], [3.86, 12.21, 11.46], [0.64, 5.37, 11.47], [0.78, 7.3, 11.28], [3.7, 0.45, 11.27], [5.1, 8.6, 11.44], [5.37, 1.76, 11.44], [2.25, 11.97, 12.7], [2.24, 5.13, 12.7], [5.19, 11.98, 12.86], [5.29, 5.13, 12.86], [2.3, 1.71, 13.21], [2.19, 8.55, 13.21], [5.23, 1.71, 13.36], [5.25, 8.56, 13.36], [2.42, 5.13, 14.61], [2.07, 11.97, 14.61], [0.73, 6.49, 14.74], [3.76, 13.33, 14.74], [3.59, 1.56, 14.74], [0.9, 8.4, 14.74], [3.75, 10.6, 14.74], [0.74, 3.75, 14.74], [0.93, 1.84, 14.74], [3.56, 8.68, 14.74], [0.7, 10.44, 14.74], [3.79, 3.6, 14.74], [3.81, 6.67, 14.75], [0.68, 13.52, 14.75], [5.39, 11.97, 14.89], [5.08, 5.13, 14.89], [5.22, 1.72, 16.1], [5.25, 8.56, 16.1], [2.31, 1.71, 16.28], [2.18, 8.55, 16.28], [2.18, 5.14, 16.62], [2.31, 11.98, 16.62], [5.25, 5.13, 16.81], [5.22, 11.97, 16.81], [5.08, 8.56, 18.02], [5.39, 1.72, 18.02], [0.68, 0.17, 18.16], [3.81, 7.01, 18.16], [3.79, 10.09, 18.16], [0.7, 3.25, 18.16], [3.56, 5.0, 18.16], [0.93, 11.84, 18.16], [0.74, 9.93, 18.17], [3.75, 3.09, 18.17], [0.9, 5.28, 18.17], [3.59, 12.12, 18.17], [3.76, 0.36, 18.17], [0.73, 7.2, 18.17], [2.07, 1.71, 18.3], [2.42, 8.55, 18.3], [5.25, 5.13, 19.54], [5.23, 11.97, 19.54], [2.19, 5.13, 19.7], [2.3, 11.98, 19.7], [5.29, 8.55, 20.05], [5.19, 1.71, 20.05], [2.24, 8.56, 20.21], [2.25, 1.71, 20.21], [5.42, 11.97, 21.45], [5.06, 5.13, 21.45], [0.59, 8.4, 21.58], [3.89, 1.56, 21.58], [3.73, 13.33, 21.58], [0.76, 6.49, 21.58], [0.76, 3.75, 21.58], [3.73, 10.6, 21.58], [3.92, 8.68, 21.58], [0.57, 1.84, 21.58], [3.69, 3.6, 21.59], [0.8, 10.44, 21.59], [0.81, 13.52, 21.59], [3.68, 6.67, 21.59], [2.4, 5.13, 21.73], [2.09, 11.97, 21.73], [2.23, 8.56, 22.94], [2.26, 1.72, 22.94], [5.3, 8.55, 23.13], [5.17, 1.71, 23.13], [5.17, 11.98, 23.46], [5.3, 5.14, 23.46], [2.26, 11.97, 23.65], [2.23, 5.13, 23.65], [2.09, 1.72, 24.86], [2.4, 8.56, 24.86], [3.68, 7.01, 25.0], [0.81, 0.17, 25.0], [0.8, 3.25, 25.01], [3.69, 10.09, 25.01], [0.57, 11.84, 25.01], [3.92, 5.0, 25.01], [3.73, 3.09, 25.01], [0.76, 9.93, 25.01], [3.89, 12.12, 25.01], [0.59, 5.28, 25.01], [0.76, 7.2, 25.01], [3.73, 0.36, 25.01], [5.06, 8.55, 25.14], [5.42, 1.71, 25.14], [2.25, 11.97, 26.39], [2.24, 5.13, 26.39], [5.19, 11.98, 26.54], [5.29, 5.13, 26.54], [2.3, 1.71, 26.89], [2.19, 8.55, 26.89], [5.23, 1.71, 27.05], [5.25, 8.56, 27.05], [2.4, 5.09, 28.3], [2.11, 11.96, 28.3], [0.75, 6.4, 28.32], [3.77, 13.32, 28.38], [3.61, 1.53, 28.47], [0.84, 8.31, 28.35], [3.75, 10.6, 28.26], [0.74, 3.76, 28.52], [0.9, 1.82, 28.46], [3.61, 8.69, 28.5], [0.77, 10.41, 28.39], [3.79, 3.58, 28.52], [3.75, 6.65, 28.33], [0.71, 13.49, 28.34], [5.45, 11.93, 28.47], [5.06, 5.12, 28.55], [5.26, 1.64, 29.82], [5.3, 8.41, 29.66], [2.24, 1.61, 29.97], [2.12, 8.31, 29.84], [2.24, 5.36, 30.41], [2.22, 11.98, 30.3], [5.24, 5.39, 30.51], [5.19, 12.01, 30.37], [5.29, 9.0, 31.66], [5.29, 1.61, 31.89], [0.72, 0.06, 31.86], [3.76, 7.46, 31.92], [3.7, 9.87, 30.74], [0.73, 3.19, 31.78], [3.63, 5.49, 31.88], [0.74, 11.52, 31.69], [0.72, 9.86, 33.1], [3.72, 3.03, 31.87], [0.84, 5.41, 31.9], [3.69, 11.58, 31.71], [3.72, 0.15, 31.93], [0.68, 7.48, 31.99], [2.13, 1.59, 32.04], [2.15, 8.99, 31.74], [5.17, 4.76, 33.16], [5.17, 12.05, 33.19], [2.3, 4.65, 33.24], [2.26, 12.06, 33.19], [5.11, 6.01, 44.65], [3.61, 8.29, 43.89], [3.63, 6.01, 42.26], [2.13, 8.29, 41.5], [5.13, 6.01, 39.78], [3.64, 8.29, 38.99], [3.67, 6.02, 37.29], [2.18, 8.29, 36.42], [5.21, 5.83, 34.8], [3.7, 7.96, 33.89], [5.11, 1.45, 44.65], [3.61, 3.73, 43.89], [3.63, 1.45, 42.26], [2.13, 3.73, 41.5], [5.13, 1.44, 39.78], [3.64, 3.72, 38.99], [3.68, 1.43, 37.33], [2.11, 3.73, 36.57], [5.34, 1.51, 35.03], [3.75, 3.33, 33.83], [5.11, 10.57, 44.65], [3.61, 12.85, 43.89], [3.63, 10.57, 42.26], [2.13, 12.85, 41.5], [5.13, 10.57, 39.78], [3.64, 12.85, 38.99], [3.68, 10.59, 37.12], [2.12, 12.86, 36.5], [5.18, 10.5, 34.49], [3.73, 13.39, 33.89], [2.12, 6.01, 44.65], [0.62, 8.29, 43.89], [0.63, 6.01, 42.26], [5.12, 8.29, 41.5], [2.14, 6.01, 39.78], [0.64, 8.29, 38.99], [0.68, 6.04, 37.26], [5.12, 8.29, 36.41], [2.26, 5.85, 34.8], [0.72, 7.95, 34.0], [2.12, 1.45, 44.65], [0.62, 3.73, 43.89], [0.63, 1.45, 42.26], [5.12, 3.73, 41.5], [2.14, 1.44, 39.78], [0.64, 3.72, 38.99], [0.68, 1.44, 37.45], [5.12, 3.74, 36.54], [2.18, 1.51, 35.03], [0.72, 3.47, 33.78], [2.12, 10.57, 44.65], [0.62, 12.85, 43.89], [0.63, 10.57, 42.26], [5.12, 12.85, 41.5], [2.14, 10.57, 39.78], [0.64, 12.85, 38.99], [0.68, 10.56, 37.08], [5.15, 12.87, 36.5], [2.26, 10.5, 34.48], [0.72, 13.27, 33.82]], "relaxed_positions_A": [[5.25, 8.52, 6.55], [5.23, 1.68, 6.55], [2.24, 8.53, 6.58], [2.25, 1.69, 6.58], [5.43, 11.94, 8.06], [5.05, 5.1, 8.07], [3.69, 13.24, 7.72], [0.79, 6.4, 7.72], [0.74, 8.35, 7.76], [3.75, 1.51, 7.76], [0.77, 3.79, 7.76], [3.71, 10.64, 7.76], [3.75, 8.68, 7.71], [0.73, 1.84, 7.71], [3.69, 3.66, 7.67], [0.8, 10.5, 7.66], [0.8, 13.36, 7.62], [3.69, 6.52, 7.62], [2.39, 5.1, 8.24], [2.1, 11.94, 8.24], [2.24, 8.53, 9.18], [2.24, 1.68, 9.18], [5.23, 8.52, 9.16], [5.24, 1.67, 9.16], [4.97, 12.09, 9.85], [5.51, 5.25, 9.86], [2.31, 12.0, 10.06], [2.18, 5.16, 10.05], [2.05, 1.79, 11.22], [2.44, 8.63, 11.21], [3.7, 7.06, 11.24], [0.79, 0.22, 11.24], [0.73, 3.3, 11.27], [3.75, 10.14, 11.27], [0.54, 11.92, 11.27], [3.94, 5.08, 11.27], [3.75, 3.12, 11.2], [0.73, 9.96, 11.2], [3.86, 12.21, 11.46], [0.64, 5.37, 11.47], [0.78, 7.3, 11.28], [3.7, 0.45, 11.27], [5.1, 8.6, 11.44], [5.37, 1.76, 11.44], [2.25, 11.97, 12.7], [2.24, 5.13, 12.7], [5.19, 11.98, 12.86], [5.29, 5.13, 12.86], [2.3, 1.71, 13.21], [2.19, 8.55, 13.21], [5.23, 1.71, 13.36], [5.25, 8.56, 13.36], [2.42, 5.13, 14.61], [2.07, 11.97, 14.61], [0.73, 6.49, 14.74], [3.76, 13.33, 14.74], [3.59, 1.56, 14.74], [0.9, 8.4, 14.74], [3.75, 10.6, 14.74], [0.74, 3.75, 14.74], [0.93, 1.84, 14.74], [3.56, 8.68, 14.74], [0.7, 10.44, 14.74], [3.79, 3.6, 14.74], [3.81, 6.67, 14.75], [0.68, 13.52, 14.75], [5.39, 11.97, 14.89], [5.08, 5.13, 14.89], [5.22, 1.72, 16.1], [5.25, 8.56, 16.1], [2.31, 1.71, 16.28], [2.18, 8.55, 16.28], [2.18, 5.14, 16.62], [2.31, 11.98, 16.62], [5.25, 5.13, 16.81], [5.22, 11.97, 16.81], [5.08, 8.56, 18.02], [5.39, 1.72, 18.02], [0.68, 0.17, 18.16], [3.81, 7.01, 18.16], [3.79, 10.09, 18.16], [0.7, 3.25, 18.16], [3.56, 5.0, 18.16], [0.93, 11.84, 18.16], [0.74, 9.93, 18.17], [3.75, 3.09, 18.17], [0.9, 5.28, 18.17], [3.59, 12.12, 18.17], [3.76, 0.36, 18.17], [0.73, 7.2, 18.17], [2.07, 1.71, 18.3], [2.42, 8.55, 18.3], [5.25, 5.13, 19.54], [5.23, 11.97, 19.54], [2.19, 5.13, 19.7], [2.3, 11.98, 19.7], [5.29, 8.55, 20.05], [5.19, 1.71, 20.05], [2.24, 8.56, 20.21], [2.25, 1.71, 20.21], [5.42, 11.97, 21.45], [5.06, 5.13, 21.45], [0.59, 8.4, 21.58], [3.89, 1.56, 21.58], [3.73, 13.33, 21.58], [0.76, 6.49, 21.58], [0.76, 3.75, 21.58], [3.73, 10.6, 21.58], [3.92, 8.68, 21.58], [0.57, 1.84, 21.58], [3.69, 3.6, 21.59], [0.8, 10.44, 21.59], [0.81, 13.52, 21.59], [3.68, 6.67, 21.59], [2.4, 5.13, 21.73], [2.09, 11.97, 21.73], [2.23, 8.56, 22.94], [2.26, 1.72, 22.94], [5.3, 8.55, 23.13], [5.17, 1.71, 23.13], [5.17, 11.98, 23.46], [5.3, 5.14, 23.46], [2.26, 11.97, 23.65], [2.23, 5.13, 23.65], [2.09, 1.72, 24.86], [2.4, 8.56, 24.86], [3.68, 7.01, 25.0], [0.81, 0.17, 25.0], [0.8, 3.25, 25.01], [3.69, 10.09, 25.01], [0.57, 11.84, 25.01], [3.92, 5.0, 25.01], [3.73, 3.09, 25.01], [0.76, 9.93, 25.01], [3.89, 12.12, 25.01], [0.59, 5.28, 25.01], [0.76, 7.2, 25.01], [3.73, 0.36, 25.01], [5.06, 8.55, 25.14], [5.42, 1.71, 25.14], [2.25, 11.97, 26.39], [2.24, 5.13, 26.39], [5.19, 11.98, 26.54], [5.29, 5.13, 26.54], [2.3, 1.71, 26.89], [2.19, 8.55, 26.89], [5.23, 1.71, 27.05], [5.25, 8.56, 27.05], [2.4, 5.11, 28.29], [2.15, 12.01, 28.3], [0.77, 6.44, 28.35], [3.8, 13.34, 28.44], [3.59, 1.59, 28.48], [0.86, 8.38, 28.4], [3.79, 10.63, 28.3], [0.73, 3.8, 28.51], [0.92, 1.85, 28.48], [3.61, 8.72, 28.41], [0.8, 10.44, 28.46], [3.82, 3.61, 28.53], [3.75, 6.65, 28.29], [0.73, 13.53, 28.37], [5.47, 11.99, 28.47], [5.08, 5.16, 28.58], [5.26, 1.67, 29.9], [5.27, 8.42, 29.65], [2.25, 1.66, 30.01], [2.23, 8.23, 29.83], [2.23, 5.35, 30.43], [2.19, 12.03, 30.34], [5.25, 5.41, 30.55], [5.23, 12.05, 30.4], [5.28, 9.01, 31.63], [5.22, 1.63, 31.92], [0.73, 0.18, 31.92], [3.86, 7.48, 31.94], [3.7, 9.9, 30.76], [0.74, 3.1, 31.91], [3.62, 5.47, 31.91], [0.75, 11.53, 31.68], [0.72, 9.9, 33.09], [3.72, 3.08, 31.91], [0.87, 5.47, 31.92], [3.69, 11.59, 31.72], [3.72, 0.14, 31.94], [0.64, 7.52, 31.98], [2.23, 1.6, 32.12], [2.17, 8.98, 31.73], [5.21, 4.8, 33.19], [5.2, 12.06, 33.16], [2.26, 4.65, 33.29], [2.23, 12.07, 33.17], [5.21, 6.0, 44.72], [3.72, 8.27, 43.96], [3.73, 6.0, 42.33], [2.23, 8.28, 41.57], [5.24, 5.99, 39.85], [3.74, 8.27, 39.06], [3.73, 6.02, 37.35], [2.27, 8.3, 36.45], [5.22, 5.87, 34.83], [3.67, 7.97, 33.87], [5.21, 1.43, 44.72], [3.72, 3.71, 43.96], [3.73, 1.44, 42.33], [2.23, 3.72, 41.57], [5.24, 1.43, 39.85], [3.74, 3.71, 39.06], [3.74, 1.42, 37.42], [2.23, 3.71, 36.61], [5.29, 1.5, 35.1], [3.74, 3.38, 33.91], [5.21, 10.56, 44.72], [3.72, 12.84, 43.96], [3.73, 10.56, 42.33], [2.23, 12.84, 41.57], [5.24, 10.56, 39.85], [3.74, 12.84, 39.06], [3.73, 10.57, 37.21], [2.22, 12.87, 36.55], [5.18, 10.51, 34.47], [3.73, 13.37, 33.94], [2.22, 6.0, 44.72], [0.72, 8.27, 43.96], [0.74, 6.0, 42.33], [5.22, 8.28, 41.57], [2.24, 5.99, 39.85], [0.75, 8.27, 39.06], [0.74, 6.04, 37.32], [5.2, 8.28, 36.44], [2.26, 5.89, 34.84], [0.8, 8.02, 34.01], [2.22, 1.43, 44.72], [0.72, 3.71, 43.96], [0.74, 1.44, 42.33], [5.22, 3.72, 41.57], [2.24, 1.43, 39.85], [0.75, 3.71, 39.06], [0.74, 1.43, 37.49], [5.25, 3.71, 36.6], [2.18, 1.5, 35.1], [0.72, 3.45, 33.88], [2.22, 10.56, 44.72], [0.72, 12.84, 43.96], [0.74, 10.56, 42.33], [5.22, 12.84, 41.57], [2.24, 10.56, 39.85], [0.75, 12.84, 39.06], [0.74, 10.52, 37.18], [5.25, 12.87, 36.53], [2.24, 10.52, 34.5], [0.72, 13.3, 33.85]], "largest_force_eV_per_A": 0.138}, "notes_on_the_results": {"warnings": ["The slab of NbO₂ carries a field, by which its levels are put 0.19 eV higher at the interface than in its middle. The values are less sure for that.", "Alone, the slab of NbO₂ has states deep in its gap, as a face that isn't fully reconstructed does. Its bare levels, the dipole and the work may therefore be far from a real surface's, and so may the line-up where the crystals hardly bond.", "The joined cell has rearranged, moving an atom of O in NbO₂ by 1.2 Å, and another search could end elsewhere."]}, "run_times": ["structure search with the learned potential PET-MAD and D3 (252 atoms): 758 s on 16 vCPUs (AMD EPYC).", "r²SCAN+rVV10 potentials and edges of a bulk crystal in our DFT code (48 atoms): 22 s on 16 vCPUs (AMD EPYC).", "HSE06 band edges of a bulk crystal in our DFT code (48 atoms): 22 s on 60 vCPUs (AMD EPYC).", "r²SCAN+rVV10 relaxation of a slab in our DFT code, 9 runs (60 to 252 atoms): 119 to 4,203 s each on 16 vCPUs (Intel Xeon).", "r²SCAN+rVV10 single point of a slab in our DFT code, 2 runs (252 atoms): 394 to 444 s each on 60 vCPUs (AMD EPYC, Intel Xeon).", "r²SCAN+rVV10 single point of a slab in our DFT code, 3 runs (60 to 192 atoms): 54 to 638 s each on 16 vCPUs (Intel Xeon)."]}